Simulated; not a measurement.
{"material": "P4₂/nmc HfO₂(101) on P-3m1 Ge₂As₂Te₅(0001)", "family": "junctions of semiconductors and insulators", "design": {"substrate": "Ge2As2Te5", "film": "HfO2 P4_2/nmc", "fit": 1}, "method": "One abrupt interface between two stoichiometric slabs in vacuum, at 0 K, with the film strained to the substrate. Indices are on the axes of each space group's standard setting. Each crystal was relaxed beforehand in r²SCAN+rVV10 in VASP. The learned potential PET-MAD ranked its faces and endings, and with D3 chose the arrangement, and but for magnetic metals and some other magnets set the film's thinning and inner displacements and each slab's far face, which DFT holds as they are. r²SCAN+rVV10 in our DFT code (PAW, 480 eV, dipole correction) relaxed up to 6 Å on each side of the interface, and the same atoms of each slab alone, for up to three pairs of endings. The values are those of the pair with the highest work of separation less the cost of its two cuts, which is the potential's less what the bare slabs gain in DFT. Band edges are those of the unstrained bulk crystals in HSE06, plus any spin–orbit shift from r²SCAN in VASP, lined up by the atoms' potentials in each slab's middle, and followed to the interface along any field there.", "check_against_measurements": {"summary": "The valence offsets were compared with published measurements on 103 pairs, whatever face was measured, and the conduction offsets on 40, many of them derived from measured gaps. They were 0.91 and 0.93 eV off (root mean square). Half of the valence offsets were within 0.38 eV, but 19 missed by over 1 eV, and the worst by 3.9 eV. Sorted afterwards, those with a face that is said to be made neutral by a partly filled plane, or with a warning of a field, did no better than predicting no change, and those with a gap of over 6 eV were about 1.2 eV off. The work and the dipole are unchecked. About a fifth of the library was added after this comparison: most of its magnets, ordered alloys and semimetals, every crystal of over 24 atoms, and those with Pr, Nd or a noble gas.", "properties": {"valence offset": {"bar": "missed, with a mean error in a change of 0.92 eV, against a bar of 0.35 and 1.76 for predicting no change", "least_change_taken_as_resolved": "0.95 eV"}, "conduction offset": {"bar": "missed, with a mean error in a change of 0.70 eV, against a bar of 0.35 and 1.42 for predicting no change", "least_change_taken_as_resolved": "0.95 eV"}}}, "warnings": ["Spin–orbit coupling may close or invert Ge₂As₂Te₅'s gap, which these edges don't allow for, so they may be out by a few tenths of an eV.", "Nothing tests how far the two crystals would react in time, or whether this interface could be grown. Other faces, endings or oxygen contents can give very different values."], "substrate": {"formula": "Ge2As2Te5", "space_group": "P-3m1", "lattice_lengths_A": [4.111, 4.111, 16.885], "face": "(0001)", "cells_in_the_ending": 1, "outer_planes_before_relaxing": "Te, As at 1.5 Å", "on_the_relaxed_bare_face": "each element's outermost atom lies at a depth of 0.0 Å for Te, 1.5 Å for As and 5.1 Å for Ge", "hse06_gap_eV": 0.45, "r2scan_rvv10_gap_without_spin_orbit_coupling_eV": 0.33, "spin_orbit_coupling_included": true, "bare_ionisation_energy_eV": 4.73, "bare_electron_affinity_eV": 4.28}, "film": {"formula": "HfO2", "space_group": "P4_2/nmc", "lattice_lengths_A": [3.564, 3.564, 5.152], "face": "(101)", "cells_in_the_ending": 1, "outer_planes_before_relaxing": "O₂, Hf₂ at 0.9 Å, O₂ at 1.6 Å, O₂ at 3.1 Å", "on_the_relaxed_bare_face": "each element's outermost atom lies at a depth of 0.0 Å for O and 0.9 Å for Hf", "note": "The lattice lengths are the unstrained crystal's, and the bare levels the strained film's.", "hse06_gap_eV": 6.3, "r2scan_rvv10_gap_without_spin_orbit_coupling_eV": 5.16, "spin_orbit_coupling_included": true, "bare_ionisation_energy_eV": 8.4, "bare_electron_affinity_eV": 2.09}, "fit": "2 cells of HfO₂(101) on 3 of Ge₂As₂Te₅(0001), with [1-1-1] along [1-100], in 43.9 Å² and 138 atoms; the film is strained by −0.1% and −1.6% in the plane and +1.7% along its normal", "values": {"valence_offset_eV": -2.94, "conduction_offset_eV": 2.91, "work_of_separation_J_per_m2": 0.35, "shortest_distance_across_A": 3.05, "interface_dipole_eV": 0.72, "alignment": "straddling (type I), with the lower conduction edge in Ge₂As₂Te₅ and the higher valence edge in Ge₂As₂Te₅"}, "standard_errors": {}, "definitions": {"valence_offset_eV": "The film's valence edge less the substrate's.", "conduction_offset_eV": "The film's conduction edge less the substrate's.", "work_of_separation_J_per_m2": "The energy to part the interface into two relaxed slabs, with the film still strained.", "shortest_distance_across_A": "The shortest distance between an atom of the substrate and one of the film.", "interface_dipole_eV": "How far joining raises the film's levels against the substrate's, from where a common vacuum level puts them."}, "search": ["the learned potential PET-MAD, with D3's dispersion, relaxed 32 placings, and has a work of separation of 0.34 J/m² for this one", "Ge₂As₂Te₅ ends, before relaxing and in one cell of its face, in Te, As at 1.5 Å", "HfO₂ ends, before relaxing and in one cell of its face, in O₂, Hf₂ at 0.9 Å, O₂ at 1.6 Å, O₂ at 3.1 Å"], "other_endings": [], "bonding": "shortest distance across 3.05 Å (O–Te, the film's atom first); contacts within 1.17 times their covalent radii and 0.7 Å of both atoms' shortest: Hf–Te 2.3 per nm² at 3.40 Å", "structure": {"cell_A": [[0.0, 7.12, 0.0], [-6.167, -3.56, 0.0], [0.0, 0.0, 67.2]], "symbols": "Te As Te Ge Te Ge Te As Te Te As Te Ge Te Ge Te As Te Te As Te Ge Te Ge Te As Te Te As Te Ge Te Ge Te As Te Te As Te Ge Te Ge Te As Te Te As Te Ge Te Ge Te As Te O O Hf Hf O O O O Hf Hf O O O O Hf Hf O O O O Hf Hf O O O O Hf Hf O O O O Hf Hf O O O O Hf Hf O O O O Hf Hf O O O O Hf Hf O O O O Hf Hf O O O O Hf Hf O O O O Hf Hf O O O O Hf Hf O O O O Hf Hf O O", "substrate_atoms": 54, "positions_from_the_learned_potential_A": [[-2.05, 1.19, 7.11], [-4.11, 0.0, 8.67], [-4.11, 2.37, 10.5], [-2.06, 1.19, 12.2], [-4.11, -0.0, 13.97], [-4.11, 2.37, 15.74], [-2.06, 1.19, 17.44], [-4.11, -0.0, 19.31], [-4.11, 2.37, 20.84], [-2.06, 1.19, 23.98], [-4.11, -0.0, 25.51], [-4.11, 2.37, 27.38], [-2.06, 1.19, 29.08], [-4.11, -0.0, 30.85], [-4.11, 2.37, 32.63], [-2.04, 1.15, 34.34], [-4.11, 0.0, 36.18], [-4.05, 2.37, 37.73], [-4.11, 4.75, 7.11], [-6.17, -3.56, 8.67], [-6.16, -1.19, 10.5], [-4.11, -2.37, 12.2], [0.0, 0.0, 13.97], [-0.0, 2.37, 15.74], [-4.11, -2.37, 17.44], [0.0, 0.0, 19.31], [-0.0, 2.37, 20.84], [-4.11, -2.37, 23.98], [0.0, 0.0, 25.51], [-0.0, 2.37, 27.38], [-4.11, -2.37, 29.08], [0.0, 0.0, 30.85], [-0.0, 2.37, 32.63], [-4.15, -2.36, 34.31], [-0.03, 7.1, 36.13], [-0.06, 2.44, 37.72], [-6.17, 1.19, 7.11], [-2.05, 3.56, 8.67], [-2.05, 5.94, 10.5], [-6.17, 1.19, 12.2], [-2.06, 3.56, 13.97], [-2.06, 5.93, 15.74], [-6.17, 1.19, 17.44], [-2.06, 3.56, 19.31], [-2.06, 5.93, 20.84], [-6.17, 1.19, 23.98], [-2.06, 3.56, 25.51], [-2.06, 5.93, 27.38], [-6.17, 1.19, 29.08], [-2.06, 3.56, 30.85], [-2.06, 5.93, 32.63], [-6.15, 1.23, 34.32], [-2.07, 3.55, 36.21], [-2.09, 5.9, 37.69], [-0.97, 4.89, 60.09], [-1.09, 1.57, 59.9], [-6.15, 3.24, 59.17], [-3.11, 1.49, 59.23], [-1.96, -0.47, 58.55], [-2.15, 3.39, 58.33], [-3.02, 1.34, 57.15], [-0.11, 7.0, 56.91], [-2.09, 3.3, 56.28], [-2.08, -0.27, 56.27], [-0.97, 4.92, 55.66], [-1.16, 1.69, 55.39], [-2.01, -0.4, 54.19], [-2.22, 3.53, 53.89], [-1.1, 1.59, 53.33], [-1.09, 5.13, 53.26], [-3.05, 1.41, 52.7], [-0.18, -0.0, 52.4], [-1.01, 5.0, 51.21], [-1.23, 1.81, 50.91], [-0.11, 6.99, 50.35], [-3.17, 1.62, 50.28], [-2.06, -0.32, 49.72], [-5.35, 1.83, 49.42], [-3.1, 1.49, 48.23], [-0.23, 0.08, 47.93], [-2.19, 3.48, 47.36], [-2.17, -0.11, 47.3], [-1.06, 5.07, 46.74], [-1.27, 1.88, 46.44], [-2.15, -0.23, 45.23], [-5.37, 1.9, 44.95], [-1.16, 1.78, 44.38], [-1.17, 5.31, 44.36], [-3.11, 1.6, 43.68], [-0.28, 0.13, 43.5], [-1.19, 5.2, 42.32], [-1.24, 1.96, 42.04], [-0.17, -0.0, 41.42], [-3.15, 1.82, 41.47], [-2.19, -0.06, 40.75], [-5.67, 1.89, 40.44], [-4.05, 3.11, 60.09], [-4.17, -0.21, 59.9], [-3.07, 5.02, 59.17], [-0.02, 3.27, 59.23], [-5.04, -2.25, 58.55], [-5.23, 1.61, 58.33], [-6.1, -0.44, 57.15], [-3.2, 5.22, 56.91], [-5.17, 1.52, 56.28], [-5.17, -2.05, 56.27], [-4.05, 3.14, 55.66], [-4.24, -0.09, 55.39], [-5.09, -2.18, 54.19], [-5.31, 1.75, 53.89], [-4.19, -0.19, 53.33], [-4.17, 3.35, 53.26], [-6.14, -0.37, 52.7], [-3.26, -1.78, 52.4], [-4.1, 3.21, 51.21], [-4.31, 0.03, 50.91], [-3.19, 5.21, 50.35], [-0.09, 3.4, 50.28], [-5.14, -2.1, 49.72], [-2.27, 3.61, 49.42], [-0.01, 3.27, 48.23], [-3.31, -1.7, 47.93], [-5.28, 1.7, 47.36], [-5.26, -1.89, 47.3], [-4.14, 3.29, 46.74], [-4.35, 0.1, 46.44], [-5.21, -1.99, 45.23], [-2.31, 3.69, 44.94], [-4.26, -0.01, 44.37], [-4.27, 3.53, 44.33], [-0.06, 3.4, 43.71], [-3.43, -1.67, 43.44], [-4.29, 3.34, 42.26], [-4.4, 0.24, 42.02], [-3.27, -1.77, 41.4], [-0.17, 3.67, 41.41], [-5.23, -1.9, 40.71], [-2.37, 3.68, 40.55]], "relaxed_positions_A": [[-2.05, 1.19, 7.11], [-4.11, 0.0, 8.67], [-4.11, 2.37, 10.5], [-2.06, 1.19, 12.2], [-4.11, 0.0, 13.97], [-4.11, 2.37, 15.74], [-2.06, 1.19, 17.44], [-4.11, 0.0, 19.31], [-4.11, 2.37, 20.84], [-2.06, 1.19, 23.98], [-4.11, 0.0, 25.51], [-4.11, 2.37, 27.38], [-2.06, 1.19, 29.08], [-4.11, 0.0, 30.85], [-4.11, 2.37, 32.63], [-2.04, 1.17, 34.35], [-4.09, 0.03, 36.29], [-4.04, 2.37, 37.78], [-4.11, 4.75, 7.11], [-6.17, -3.56, 8.67], [-6.16, -1.19, 10.5], [-4.11, -2.37, 12.2], [0.0, 0.0, 13.97], [0.0, 2.37, 15.74], [-4.11, -2.37, 17.44], [0.0, 0.0, 19.31], [0.0, 2.37, 20.84], [-4.11, -2.37, 23.98], [0.0, 0.0, 25.51], [0.0, 2.37, 27.38], [-4.11, -2.37, 29.08], [0.0, 0.0, 30.85], [0.0, 2.37, 32.63], [-4.16, -2.36, 34.31], [-0.03, 7.02, 36.04], [-0.06, 2.55, 37.84], [-6.17, 1.19, 7.11], [-2.05, 3.56, 8.67], [-2.05, 5.94, 10.5], [-6.17, 1.19, 12.2], [-2.06, 3.56, 13.97], [-2.06, 5.93, 15.74], [-6.17, 1.19, 17.44], [-2.06, 3.56, 19.31], [-2.06, 5.93, 20.84], [-6.17, 1.19, 23.98], [-2.06, 3.56, 25.51], [-2.06, 5.93, 27.38], [-6.17, 1.19, 29.08], [-2.06, 3.56, 30.85], [-2.06, 5.93, 32.63], [-6.16, 1.26, 34.35], [-2.06, 3.54, 36.31], [-2.1, 5.91, 37.72], [-0.95, 4.83, 60.08], [-1.07, 1.51, 59.88], [-6.12, 3.18, 59.15], [-3.08, 1.43, 59.21], [-1.94, -0.54, 58.54], [-2.13, 3.33, 58.31], [-2.99, 1.28, 57.14], [-0.09, 6.94, 56.89], [-2.06, 3.23, 56.26], [-2.06, -0.33, 56.26], [-0.94, 4.86, 55.65], [-1.14, 1.63, 55.37], [-1.99, -0.46, 54.17], [-2.2, 3.47, 53.88], [-1.08, 1.53, 53.31], [-1.06, 5.06, 53.25], [-3.03, 1.35, 52.69], [-0.16, -0.07, 52.38], [-0.99, 4.93, 51.19], [-1.2, 1.74, 50.9], [-0.08, 6.92, 50.33], [-3.15, 1.55, 50.26], [-2.03, -0.38, 49.7], [-5.32, 1.77, 49.4], [-3.07, 1.42, 48.21], [-0.2, 0.01, 47.92], [-2.17, 3.41, 47.35], [-2.15, -0.17, 47.28], [-1.03, 5.01, 46.72], [-1.24, 1.82, 46.42], [-2.12, -0.3, 45.22], [-5.33, 1.88, 44.94], [-1.13, 1.71, 44.37], [-1.13, 5.22, 44.31], [-3.08, 1.53, 43.63], [-0.3, 0.06, 43.44], [-1.11, 5.05, 42.25], [-1.16, 2.0, 42.03], [-0.15, -0.02, 41.39], [-3.09, 1.78, 41.49], [-2.2, -0.09, 40.82], [-5.72, 1.92, 40.28], [-4.03, 3.05, 60.08], [-4.15, -0.27, 59.88], [-3.04, 4.96, 59.15], [-0.0, 3.21, 59.21], [-5.02, -2.32, 58.54], [-5.21, 1.55, 58.31], [-6.08, -0.5, 57.14], [-3.17, 5.16, 56.89], [-5.15, 1.45, 56.26], [-5.14, -2.11, 56.26], [-4.03, 3.08, 55.65], [-4.22, -0.15, 55.37], [-5.07, -2.24, 54.17], [-5.28, 1.69, 53.88], [-4.16, -0.25, 53.31], [-4.15, 3.28, 53.25], [-6.11, -0.43, 52.69], [-3.24, -1.85, 52.38], [-4.07, 3.15, 51.19], [-4.28, -0.04, 50.9], [-3.17, 5.14, 50.33], [-0.06, 3.33, 50.26], [-5.12, -2.16, 49.7], [-2.24, 3.55, 49.4], [0.01, 3.2, 48.21], [-3.29, -1.77, 47.92], [-5.25, 1.63, 47.35], [-5.23, -1.95, 47.28], [-4.12, 3.23, 46.72], [-4.33, 0.04, 46.42], [-5.17, -2.09, 45.22], [-2.34, 3.64, 44.93], [-4.25, -0.06, 44.35], [-4.25, 3.48, 44.31], [-0.06, 3.36, 43.98], [-3.38, -1.68, 43.39], [-4.27, 3.32, 42.22], [-4.51, 0.24, 41.98], [-3.26, -1.84, 41.37], [-0.16, 3.66, 41.06], [-5.2, -1.94, 40.64], [-2.38, 3.62, 40.48]], "largest_force_eV_per_A": 0.074}, "run_times": ["structure search with the learned potential PET-MAD and D3 (138 atoms): 274 s on 16 vCPUs (AMD EPYC).", "r²SCAN+rVV10 potentials and edges of a bulk crystal in our DFT code, 2 runs (6 to 9 atoms): 4 to 10 s each on 16 vCPUs (AMD EPYC, Intel Xeon).", "HSE06 band edges of a bulk crystal in our DFT code, 2 runs (6 to 9 atoms): 7 to 16 s each on 16 vCPUs (AMD EPYC, Intel Xeon).", "r²SCAN+rVV10 relaxation of a slab in our DFT code, 3 runs (54 to 138 atoms): 102 to 1,646 s each on 16 vCPUs (AMD EPYC).", "r²SCAN+rVV10 single point of a slab in our DFT code, 3 runs (54 to 138 atoms): 50 to 428 s each on 16 vCPUs (AMD EPYC, Intel Xeon)."]}